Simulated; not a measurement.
{"series": "Adsorption of the methylchlorosilanes on Si₀.₅Ge₀.₅(100), with OH on each dimer's Si and H on its Ge, on alternate sides of the row", "what_changes": "the number of Cl", "about": "These values are gathered from the members' own records, and the series may have further members that aren't given here. A pair of members is compared in the methods that have both. The methods disagree on it if two put it in opposite orders, each by more than any stated margin, and it's otherwise too close to tell if one is within that margin. Signs are counted likewise. A percentage is null where the mean size is within the margin. Agreement between methods doesn't show that they're right.", "quantities": [{"quantity": "adsorption energy, in eV", "methods_and_checks": ["Plane-wave PAW DFT, with one adsorbate in a periodic slab's cell. A learned potential proposed the poses, r²SCAN+rVV10 relaxed the best, and the other functionals took its lowest structure, which they relaxed again on metals and left as it was elsewhere, so another form may be lower in them. Each value is for the lowest structure found in which the adsorbate stays whole, counted from the clean slab and the free adsorbate, and is negative for binding. A member that reacted in every start, or in effect in its lowest structure, is missing. Reactions weren't searched for and no barrier was calculated, so a member with no remark on a lower product may be only metastable too. Members can also differ in their cell, as each one's coverage shows, and unlike surfaces in their slab's thickness and in how fully they're ended."], "members": [{"member": "SiMe4", "note": "0.8 per nm²; no bond to the surface; its class is unchecked against measurements", "r²SCAN+rVV10": -0.44, "rev-vdW-DF2": -0.38, "RPBE-D3": -0.43, "HSE06-D3": -0.48, "ωB97M-V": -0.46}, {"member": "SiMe3Cl", "note": "0.8 per nm²; hydrogen-bonded; its class is unchecked against measurements", "r²SCAN+rVV10": -0.53, "rev-vdW-DF2": -0.52, "RPBE-D3": -0.5, "HSE06-D3": -0.63, "ωB97M-V": -0.56}, {"member": "SiCl4", "note": "0.8 per nm²; hydrogen-bonded; its class is unchecked against measurements", "r²SCAN+rVV10": -0.36, "rev-vdW-DF2": -0.33, "RPBE-D3": -0.37, "HSE06-D3": -0.46, "ωB97M-V": -0.4}], "agreement": {"margin": 0.05, "all methods": {"on_each_member's_sign": {"agree": 3, "disagree": 0}, "on_each_pair's_order": {"agree": 2, "disagree": 0, "too_close_to_tell": 1}}, "rev-vdW-DF2 against r²SCAN+rVV10": {"on_each_member's_sign": {"agree": 3, "disagree": 0}, "on_each_pair's_order": {"agree": 2, "disagree": 0, "too_close_to_tell": 1}, "mean_difference": 0.0333, "mean_absolute_difference_as_percent_of_the_mean_size": 7.5, "mean_absolute_difference_in_changes_between_members_as_percent_of_their_mean_size": 29.4}, "RPBE-D3 against r²SCAN+rVV10": {"on_each_member's_sign": {"agree": 3, "disagree": 0}, "on_each_pair's_order": {"agree": 3, "disagree": 0}, "mean_difference": 0.01, "mean_absolute_difference_as_percent_of_the_mean_size": 3.8, "mean_absolute_difference_in_changes_between_members_as_percent_of_their_mean_size": 23.5}, "HSE06-D3 against r²SCAN+rVV10": {"on_each_member's_sign": {"agree": 3, "disagree": 0}, "on_each_pair's_order": {"agree": 2, "disagree": 0, "too_close_to_tell": 1}, "mean_difference": -0.08, "mean_absolute_difference_as_percent_of_the_mean_size": 18.0, "mean_absolute_difference_in_changes_between_members_as_percent_of_their_mean_size": 35.3}, "ωB97M-V against r²SCAN+rVV10": {"on_each_member's_sign": {"agree": 3, "disagree": 0}, "on_each_pair's_order": {"agree": 3, "disagree": 0}, "mean_difference": -0.03, "mean_absolute_difference_as_percent_of_the_mean_size": 6.8, "mean_absolute_difference_in_changes_between_members_as_percent_of_their_mean_size": 11.8}}}]}